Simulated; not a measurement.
{"series": "Wet etching by peracetic acid with HF, as an oxidant, with 3 further water molecules: Si–H on cages cut from silicon", "what_changes": "the site", "about": "These values are gathered from the members' own records, and the series may have further members that aren't given here. A pair of members is compared in the methods that have both. The methods disagree on it if two put it in opposite orders, each by more than any stated margin, and it's otherwise too close to tell if one is within that margin. Signs are counted likewise. A percentage is null where the mean size is within the margin. Agreement between methods doesn't show that they're right.", "quantities": [{"quantity": "the free-energy barrier at 25 °C, in kJ/mol, as the largest rise from the separate reactants, their complex or an intermediate", "methods_and_checks": ["Each cluster is a free molecule, whose name gives the bond that breaks after a dash, or as atoms 1 and 2 of its SMILES, and one step's rate isn't a film's etch rate. The functionals' values are def2-TZVPD single points by PySCF 2.15.1, in SMD water unless another continuum is named, on B3LYP-D4's structures, which a learned potential proposed, and with B3LYP-D4's vibrations. Any CCSD(T) is Psi4 1.11's DLPNO, with MP2's correction to the basis limit and ωB97M-V's solvation. The separate reactants are the cluster alone, and the etchant with its waters, each at 1 mol/L but for water, which is pure. Every method's barrier is along the path whose top is the lowest found by ωB97M-V, though it may start from a minimum beside that path, and every method's highest free energy is on that same path, which needn't be the lowest by the other methods. These calculations missed their check against measurements. ωB97M-V's barriers are 13 kJ/mol (17%) off on average for molecules in water, and order 49 of 53 clearly different pairs rightly, but its differences are about as far off as the measured ones are large. Against films' etch rates it's 27 kJ/mol (30%) off for Si, Ge and their compounds, and 44 (54%) too low for metals' oxides. It orders only 24 of 35 clear pairs of films rightly, and wrongly makes nitride faster than silica in dilute HF, and Ge slower than Si in H₂O₂.", "In our oxidations by peroxides, ωB97M-V is on average 14 kJ/mol (about 12% of the barrier) above CCSD(T) at 100 highest saddles whose O–O is over 1.7 Å, by up to 49, but on average level with it at 292 shorter ones. So a barrier with a long O–O is probably too high, and its choice between two mechanisms with unlike O–O lengths is unreliable.", "The products' complex is the lowest oxidised form that was found, which may lie further steps beyond the last saddle.", "The etchant's parts start together, and the cost of bringing them together from a dilute bath is left out."], "members": [{"member": "Si–H at a corner of a ten-atom cage cut from silicon and capped with H, as on a (111) face", "note": "Oxidation in one step. Its zero leaves out the coming together of C₂H₄O₃ and HF from a dilute bath, whose free energy is +7 kJ/mol by ωB97M-V at 1 mol/L, from three waters round each. Its record lists a doubt.", "ωB97M-V": 134.8, "LC-ωPBE-D3(BJ)": 153.6, "ωB97M-V in C-PCM": 142.6}, {"member": "SiH–H on an edge of a ten-atom cage cut from silicon and capped with H, as on a (100) face", "note": "Oxidation in one step. Its zero leaves out the coming together of C₂H₄O₃ and HF from a dilute bath, whose free energy is +7 kJ/mol by ωB97M-V at 1 mol/L, from three waters round each. Its record lists a doubt.", "ωB97M-V": 132.9, "PBE0-D3(BJ)": 110.2, "r²SCAN-D4": 81.1, "LC-ωPBE-D3(BJ)": 150.2, "ωB97M-V in C-PCM": 143.4}, {"member": "Si(OH)–H on an edge of a ten-atom cage cut from silicon and capped with H, as on a (100) face", "note": "Oxidation in several steps. Its zero leaves out the coming together of C₂H₄O₃ and HF from a dilute bath, whose free energy is +7 kJ/mol by ωB97M-V at 1 mol/L, from three waters round each.", "ωB97M-V": 100.2, "PBE0-D3(BJ)": 82.8, "r²SCAN-D4": 54.7, "LC-ωPBE-D3(BJ)": 113.4, "ωB97M-V in C-PCM": 106.2}, {"member": "Si–H on the dimer of a nine-atom cage cut from Si(100) and capped with H", "note": "Oxidation in one step. Its zero leaves out the coming together of C₂H₄O₃ and HF from a dilute bath, whose free energy is +7 kJ/mol by ωB97M-V at 1 mol/L, from three waters round each. Its record lists a doubt.", "ωB97M-V": 133.4, "PBE0-D3(BJ)": 112.2, "LC-ωPBE-D3(BJ)": 149.3, "ωB97M-V in C-PCM": 141.1}]}, {"quantity": "the path's highest free energy above the separate reactants at 25 °C, in kJ/mol", "methods_and_checks": ["Each cluster is a free molecule, whose name gives the bond that breaks after a dash, or as atoms 1 and 2 of its SMILES, and one step's rate isn't a film's etch rate. The functionals' values are def2-TZVPD single points by PySCF 2.15.1, in SMD water unless another continuum is named, on B3LYP-D4's structures, which a learned potential proposed, and with B3LYP-D4's vibrations. Any CCSD(T) is Psi4 1.11's DLPNO, with MP2's correction to the basis limit and ωB97M-V's solvation. The separate reactants are the cluster alone, and the etchant with its waters, each at 1 mol/L but for water, which is pure. Every method's barrier is along the path whose top is the lowest found by ωB97M-V, though it may start from a minimum beside that path, and every method's highest free energy is on that same path, which needn't be the lowest by the other methods. These calculations missed their check against measurements. ωB97M-V's barriers are 13 kJ/mol (17%) off on average for molecules in water, and order 49 of 53 clearly different pairs rightly, but its differences are about as far off as the measured ones are large. Against films' etch rates it's 27 kJ/mol (30%) off for Si, Ge and their compounds, and 44 (54%) too low for metals' oxides. It orders only 24 of 35 clear pairs of films rightly, and wrongly makes nitride faster than silica in dilute HF, and Ge slower than Si in H₂O₂.", "In our oxidations by peroxides, ωB97M-V is on average 14 kJ/mol (about 12% of the barrier) above CCSD(T) at 100 highest saddles whose O–O is over 1.7 Å, by up to 49, but on average level with it at 292 shorter ones. So a barrier with a long O–O is probably too high, and its choice between two mechanisms with unlike O–O lengths is unreliable.", "The products' complex is the lowest oxidised form that was found, which may lie further steps beyond the last saddle.", "The etchant's parts start together, and the cost of bringing them together from a dilute bath is left out."], "members": [{"member": "Si–H at a corner of a ten-atom cage cut from silicon and capped with H, as on a (111) face", "ωB97M-V": 134.8, "LC-ωPBE-D3(BJ)": 153.6, "ωB97M-V in C-PCM": 142.6}, {"member": "SiH–H on an edge of a ten-atom cage cut from silicon and capped with H, as on a (100) face", "ωB97M-V": 132.9, "PBE0-D3(BJ)": 110.2, "r²SCAN-D4": 81.1, "LC-ωPBE-D3(BJ)": 150.2, "ωB97M-V in C-PCM": 143.4}, {"member": "Si(OH)–H on an edge of a ten-atom cage cut from silicon and capped with H, as on a (100) face", "ωB97M-V": 100.2, "PBE0-D3(BJ)": 82.8, "r²SCAN-D4": 54.7, "LC-ωPBE-D3(BJ)": 113.4, "ωB97M-V in C-PCM": 106.2}, {"member": "Si–H on the dimer of a nine-atom cage cut from Si(100) and capped with H", "ωB97M-V": 133.4, "PBE0-D3(BJ)": 112.2, "LC-ωPBE-D3(BJ)": 149.3, "ωB97M-V in C-PCM": 141.1}]}]}